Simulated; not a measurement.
{"formula": "FrGeF5", "space_group": "Imma", "property": "Bader charges", "method": {"name": "r²SCAN, with Bader's analysis of the density", "program": "our DFT code", "known_error": "In our tests on over 100 crystals, our DFT code's and VASP's mean charges of an element differed by 0.01 e in the median, and by about 0.3 e at most, in perchlorates, where our DFT code's match a calculation with all the electrons."}, "notes": ["A Bader charge is not an oxidation state: in a salt it's usually smaller, and in an alloy it also counts how the atoms share the space.", "Our own script averages the atoms' charges, and gives any maximum of the density on a bond between two like atoms of a non-metal or metalloid to those atoms.", "The values leave out spin–orbit coupling.", "The remaining notes are on the crystal's structure and ground state.", "Nearly all the compounds of Fr from which the hull is built are copies of like elements' compounds, so a missing competing phase is likelier than usual.", "The gap of a halide in r²SCAN is typically 25 to 35% too narrow, by our tests."], "values": {"mean_charges_e": {"Fr": 0.97, "Ge": 2.8, "F": -0.75}, "mean_basin_volumes_Å3": {"Fr": 38.1, "Ge": 5.6, "F": 15.9}}, "structure": {"cell": {"a": 7.637, "b": 8.424, "c": 8.326}, "sites": [["Fr", "4e", 0, 0.25, 0.722], ["Ge", "4c", 0.25, 0.25, 0.25], ["F", "4e", 0, 0.25, 0.2927], ["F", "8g", 0.25, 0.0406, 0.25], ["F", "8i", 0.2126, 0.25, 0.0412]], "relaxed_in": "r²SCAN", "starting_structure": "a guess, made by putting other elements into another crystal's structure, with its cell estimated from like compounds, by learned potentials and a fit to DFT's volumes"}, "ground_state": {"method": "r²SCAN", "program": "our DFT code", "energy_above_hull_meV_per_atom": 0, "magnetic_order": "none"}, "notes_on_the_results": {"notes": ["The basins leave out 8% of the cell, where the density is under 0.001 electrons per bohr³."]}, "run_times": {"this_property": ["Our DFT code, r²SCAN single point with Bader charges (14 atoms, 192 k-points): 57 s on 4 vCPUs (Intel Xeon)."]}}